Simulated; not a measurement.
{"formula": "Ac4B4Br5", "space_group": "C2/m", "property": "Bader charges", "method": {"name": "r²SCAN+rVV10, with Bader's analysis of the density", "program": "our DFT code", "known_error": "In our tests on over 100 crystals, our DFT code's and VASP's mean charges of an element differed by 0.01 e in the median, and by about 0.3 e at most, in perchlorates, where our DFT code's match a calculation with all the electrons."}, "notes": ["Sites are numbered by element in the order of the structure's list, and are given only where an element's atoms differ by 0.05 e or more.", "A Bader charge is not an oxidation state: in a salt it's usually smaller, and in an alloy it also counts how the atoms share the space.", "Our own script averages the atoms' charges, and gives any maximum of the density on a bond between two like atoms of a non-metal or metalloid to those atoms.", "Electrons between the atoms, as in an electride, count as an atom's unless the density has a maximum there.", "The values leave out spin–orbit coupling."], "caution": "The crystal's structure or ground state is in some doubt; see the notes after the results.", "values": {"mean_charges_e": {"Ac": 1.85, "B": -0.84, "Br": -0.8}, "charges_of_unlike_sites_e": {"B1": -0.79, "B2": -0.89}, "mean_basin_volumes_Å3": {"Ac": 26.4, "B": 13.6, "Br": 34.9}}, "structure": {"cell": {"a": 17.825, "b": 4.366, "c": 10.03, "beta": 120.98}, "sites": [["Ac", "4i", 0.1578, 0, 0.2338], ["Ac", "4i", 0.4382, 0, 0.1957], ["B", "4g", 0, 0.3161, 0], ["B", "4i", 0.0228, 0, 0.9286], ["Br", "2c", 0, 0, 0.5], ["Br", "4i", 0.241, 0, 0.847], ["Br", "4i", 0.3525, 0, 0.5488]], "relaxed_in": "r²SCAN+rVV10", "starting_structure": "a guess, made by putting other elements into another crystal's structure, and relaxing or resizing it with learned potentials"}, "ground_state": {"method": "r²SCAN+rVV10", "program": "our DFT code", "energy_above_hull_meV_per_atom": 0, "magnetic_order": "none"}, "notes_on_the_results": {"notes": ["The remaining notes are on the crystal's structure and ground state.", "The crystal's relaxation moved far from the starting structure.", "The crystal's relaxation began in space group C2/m with 26 atoms in the primitive cell, and ended within 0.03 Å of a smaller cell in that group."]}, "run_times": {"this_property": ["Our DFT code, r²SCAN+rVV10 single point with Bader charges (13 atoms, 288 k-points): 43 s on 16 vCPUs (Intel Xeon)."]}}